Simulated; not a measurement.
{"material": "Fm-3m HgF₂(110) on F-43m ZnS(110)", "family": "junctions of semiconductors and insulators", "design": {"substrate": "ZnS", "film": "HgF2", "fit": 1}, "method": "One abrupt interface between two stoichiometric slabs in vacuum, at 0 K, with the film strained to the substrate. Indices are on the axes of each space group's standard setting. Each crystal was relaxed beforehand in r²SCAN+rVV10 in VASP. The learned potential PET-MAD ranked its faces and endings, and with D3 chose the arrangement, and but for magnetic metals and some other magnets set the film's thinning and inner displacements and each slab's far face, which DFT holds as they are. r²SCAN+rVV10 in our DFT code (PAW, 480 eV, dipole correction) relaxed up to 6 Å on each side of the interface, and the same atoms of each slab alone, for up to three pairs of endings. The values are those of the pair with the highest work of separation less the cost of its two cuts, which is the potential's less what the bare slabs gain in DFT. Band edges are those of the unstrained bulk crystals in HSE06, plus any spin–orbit shift from r²SCAN in VASP, lined up by the atoms' potentials in each slab's middle, and followed to the interface along any field there.", "check_against_measurements": {"summary": "The valence offsets were compared with published measurements on 103 pairs, whatever face was measured, and the conduction offsets on 40, many of them derived from measured gaps. They were 0.91 and 0.93 eV off (root mean square). Half of the valence offsets were within 0.38 eV, but 19 missed by over 1 eV, and the worst by 3.9 eV. Sorted afterwards, those with a face that is said to be made neutral by a partly filled plane, or with a warning of a field, did no better than predicting no change, and those with a gap of over 6 eV were about 1.2 eV off. The work and the dipole are unchecked. About a fifth of the library was added after this comparison: most of its magnets, ordered alloys and semimetals, every crystal of over 24 atoms, and those with Pr, Nd or a noble gas.", "properties": {"valence offset": {"bar": "missed, with a mean error in a change of 0.92 eV, against a bar of 0.35 and 1.76 for predicting no change", "least_change_taken_as_resolved": "0.95 eV"}, "conduction offset": {"bar": "missed, with a mean error in a change of 0.70 eV, against a bar of 0.35 and 1.42 for predicting no change", "least_change_taken_as_resolved": "0.95 eV"}}}, "known_limit": "Our DFT code often warns that a k-mesh, which is shifted off Γ, lacks the crystal's symmetry. For 107 bulk crystals with that warning, the HSE06 gaps were within 0.1 eV of VASP's. Its effect on the slabs is untested.", "warnings": ["Nothing tests how far the two crystals would react in time, or whether this interface could be grown. Other faces, endings or oxygen contents can give very different values."], "caution": "Some of these results are doubtful; see the notes after them.", "substrate": {"formula": "ZnS", "space_group": "F-43m", "lattice_lengths_A": [5.37, 5.37, 5.37], "face": "(110)", "cells_in_the_ending": 1, "outer_planes_before_relaxing": "ZnS, ZnS at 1.9 Å", "on_the_relaxed_bare_face": "each element's outermost atom lies at a depth of 0.0 Å for S and 0.6 Å for Zn", "hse06_gap_eV": 3.4, "r2scan_rvv10_gap_without_spin_orbit_coupling_eV": 2.7, "spin_orbit_coupling_included": true, "bare_ionisation_energy_eV": 6.8, "bare_electron_affinity_eV": 3.39}, "film": {"formula": "HgF2", "space_group": "Fm-3m", "lattice_lengths_A": [5.54, 5.54, 5.54], "face": "(110)", "cells_in_the_ending": 1, "outer_planes_before_relaxing": "HgF₂, HgF₂ at 2.0 Å", "on_the_relaxed_bare_face": "each element's outermost atom lies at a depth of 0.0 Å for F and 0.1 Å for Hg", "note": "The lattice lengths are the unstrained crystal's, and the bare levels the strained film's.", "hse06_gap_eV": 2.48, "r2scan_rvv10_gap_without_spin_orbit_coupling_eV": 1.44, "spin_orbit_coupling_included": true, "bare_ionisation_energy_eV": 8.38, "bare_electron_affinity_eV": 5.89}, "fit": "1 cell of HgF₂(110) on 1 of ZnS(110), with [1-10] along [1-10], in 20.4 Å² and 56 atoms; the film is strained by −3.1% and −3.1% in the plane and +4.7% along its normal", "values": {"valence_offset_eV": -2.21, "conduction_offset_eV": -3.13, "work_of_separation_J_per_m2": 1.37, "shortest_distance_across_A": 1.93, "interface_dipole_eV": -0.63, "alignment": "staggered (type II), with the lower conduction edge in HgF₂ and the higher valence edge in ZnS"}, "standard_errors": {"valence_offset_eV": 0.2, "conduction_offset_eV": 0.2, "interface_dipole_eV": 0.2}, "definitions": {"valence_offset_eV": "The film's valence edge less the substrate's.", "conduction_offset_eV": "The film's conduction edge less the substrate's.", "work_of_separation_J_per_m2": "The energy to part the interface into two relaxed slabs, with the film still strained.", "shortest_distance_across_A": "The shortest distance between an atom of the substrate and one of the film.", "interface_dipole_eV": "How far joining raises the film's levels against the substrate's, from where a common vacuum level puts them.", "standard_errors": "Rough allowances for tied endings, a field in a slab, charge in r²SCAN's bands or a semimetal's gap on the k-mesh. They aren't statistical, and leave out the method's own error."}, "search": ["the learned potential PET-MAD, with D3's dispersion, relaxed 32 placings, and has a work of separation of 1.37 J/m² for this one", "ZnS ends, before relaxing and in one cell of its face, in ZnS, ZnS at 1.9 Å", "HgF₂ ends, before relaxing and in one cell of its face, in HgF₂, HgF₂ at 2.0 Å"], "other_endings": [], "bonding": "shortest distance across 1.93 Å (F–Zn, the film's atom first); contacts within 1.17 times their covalent radii and 0.7 Å of both atoms' shortest: F–Zn 4.9 per nm² at 1.93 Å, Hg–S 4.9 per nm² at 2.41 Å", "structure": {"cell_A": [[3.798, 0.0, 0.0], [0.0, 5.37, 0.0], [0.0, 0.0, 56.0]], "symbols": "Zn S Zn S Zn S Zn S Zn S Zn S Zn S Zn S Zn S Zn S Hg F F Hg F F Hg F F Hg F F Hg F F Hg F F Hg F F Hg F F Hg F F Hg F F Hg F F Hg F F", "substrate_atoms": 20, "positions_from_the_learned_potential_A": [[1.9, 3.07, 7.58], [3.8, 4.12, 7.01], [0.0, 5.37, 8.95], [1.9, 1.34, 9.06], [1.9, 2.7, 10.96], [0.0, 4.05, 10.91], [3.8, 5.37, 12.83], [1.9, 1.34, 12.83], [1.9, 2.69, 14.73], [3.8, 4.03, 14.73], [0.0, 0.0, 16.63], [1.9, 1.34, 16.63], [1.9, 2.69, 18.53], [0.0, 4.03, 18.53], [0.0, 5.36, 20.48], [1.9, 1.33, 20.39], [1.9, 2.72, 22.27], [0.0, 4.03, 22.35], [0.01, 0.0, 24.41], [1.91, 1.26, 24.07], [0.01, 5.02, 48.88], [1.57, 3.68, 48.98], [2.26, 0.98, 48.99], [1.91, 2.33, 46.84], [0.17, 1.0, 46.77], [3.65, 3.67, 46.78], [0.01, 5.01, 44.72], [1.85, 3.66, 44.73], [1.97, 1.0, 44.73], [1.92, 2.33, 42.68], [0.01, 0.98, 42.68], [0.02, 3.69, 42.68], [0.02, 5.02, 40.63], [1.91, 3.67, 40.63], [1.92, 1.0, 40.63], [1.92, 2.33, 38.58], [0.01, 0.98, 38.57], [0.02, 3.69, 38.58], [0.02, 5.02, 36.53], [1.91, 3.67, 36.52], [1.92, 1.0, 36.53], [1.92, 2.33, 34.48], [0.01, 0.98, 34.47], [0.02, 3.69, 34.48], [0.02, 5.02, 32.43], [1.91, 3.67, 32.42], [1.92, 1.0, 32.43], [1.91, 2.34, 30.42], [0.01, 0.98, 30.44], [0.02, 3.7, 30.22], [0.01, 5.11, 28.36], [1.91, 3.72, 27.98], [1.91, 1.1, 28.44], [1.91, 2.44, 26.19], [0.01, 0.93, 26.45], [0.01, 3.87, 25.61]], "relaxed_positions_A": [[1.9, 3.07, 7.58], [3.8, 4.12, 7.01], [0.0, 5.37, 8.95], [1.9, 1.34, 9.06], [1.9, 2.7, 10.96], [0.0, 4.05, 10.91], [3.8, 5.37, 12.83], [1.9, 1.34, 12.83], [1.9, 2.69, 14.73], [3.8, 4.03, 14.73], [0.0, 0.0, 16.63], [1.9, 1.34, 16.63], [1.9, 2.69, 18.53], [0.0, 4.03, 18.53], [0.0, 5.35, 20.45], [1.9, 1.32, 20.41], [1.9, 2.71, 22.26], [0.0, 4.02, 22.36], [0.01, -0.02, 24.37], [1.91, 1.26, 24.1], [0.01, 5.02, 48.82], [1.56, 3.69, 48.92], [2.25, 0.98, 48.92], [1.9, 2.34, 46.78], [0.16, 1.0, 46.71], [3.64, 3.67, 46.72], [0.01, 5.02, 44.66], [1.84, 3.67, 44.66], [1.97, 1.0, 44.66], [1.91, 2.34, 42.62], [0.01, 0.98, 42.61], [0.01, 3.69, 42.62], [0.01, 5.02, 40.57], [1.91, 3.67, 40.56], [1.91, 1.01, 40.57], [1.91, 2.34, 38.51], [0.01, 0.98, 38.51], [0.01, 3.69, 38.52], [0.01, 5.02, 36.46], [1.91, 3.67, 36.46], [1.91, 1.01, 36.47], [1.91, 2.34, 34.41], [0.01, 0.98, 34.41], [0.01, 3.69, 34.42], [0.01, 5.02, 32.36], [1.91, 3.67, 32.36], [1.91, 1.01, 32.37], [1.91, 2.35, 30.34], [0.01, 1.01, 30.43], [0.01, 3.73, 30.2], [0.01, 5.08, 28.3], [1.91, 3.67, 28.02], [1.91, 1.05, 28.45], [1.91, 2.45, 26.19], [0.01, 0.99, 26.5], [0.01, 3.94, 25.7]], "largest_force_eV_per_A": 0.033}, "notes_on_the_results": {"warnings": ["In r²SCAN's narrower gaps the two crystals' bands overlap, so charge that passes between them may make the offsets too small."]}, "run_times": ["structure search with the learned potential PET-MAD and D3 (56 atoms): 173 s on 16 vCPUs (AMD EPYC).", "r²SCAN+rVV10 potentials and edges of a bulk crystal in our DFT code, 2 runs (2 to 3 atoms): 4 to 5 s each on 16 vCPUs (AMD EPYC).", "HSE06 band edges of a bulk crystal in our DFT code, 2 runs (2 to 3 atoms): 7 to 9 s each on 16 vCPUs (AMD EPYC, Intel Xeon).", "r²SCAN+rVV10 relaxation of a slab in our DFT code, 3 runs (20 to 56 atoms): 24 to 149 s each on 16 vCPUs (Intel Xeon).", "r²SCAN+rVV10 single point of a slab in our DFT code, 3 runs (20 to 56 atoms): 15 to 50 s each on 16 vCPUs (Intel Xeon)."]}